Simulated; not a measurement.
{"formula": "CmBr2F", "space_group": "R3m", "property": "effective masses", "method": {"name": "r²SCAN+rVV10 without spin–orbit coupling or phonons, as the bare bands' conductivity masses, averaged over each edge's carriers at 300 K", "program": "The DFT code and BoltzTraP2 26.3.1", "known_error": "We have no test on magnets or on bands as narrow as its electrons', whose masses depend strongly on the functional, and whose real carriers often hop as small polarons."}, "notes": ["A carrier's mass is the harmonic mean over directions.", "The distance to the next band is the least at one k-point, among the states within 0.1 eV of the edge.", "A density-of-states mass is that of one band with both spins which would hold as many carriers.", "The moments are held in their order, which a real crystal may have lost at 300 K. Another order, even of nearly the same energy, can halve or double a heavy mass.", "Values are capped at 50 mₑ. A heavier mass is only rough, and the interpolation's noise can make it far too light.", "In reality an actinide's 5f bands are much changed by spin–orbit coupling and by correlation, which are left out, so the figures for any edge that is made of them are only a rough guide.", "Coordinates of k are in the reciprocal axes of the conventional cell.", "The remaining notes are on the crystal's structure and ground state.", "Nearly all the compounds of Cm from which the hull is built are copies of like elements' compounds, so a missing competing phase is likelier than usual.", "The gap of a halide in r²SCAN+rVV10 is typically 25 to 35% too narrow, by our tests.", "With spin–orbit coupling a gap in r²SCAN+rVV10 is usually too narrow, so it needn't be nearer the real one than the gap without.", "r²SCAN+rVV10 can choose the wrong magnetic order, or give one to a crystal that really has none."], "caution": "Some of these results are doubtful; see the notes after them.", "values": {"electron_mass_mₑ": "over 50", "electron_masses_by_direction_mₑ": {"in the ab plane": "over 50", "along c": "over 50"}, "electron_density_of_states_mass_mₑ": 34, "effective_density_of_conduction_states_at_300_K_per_cm3": 4.9e+21, "conduction_bottom_at": "zone-boundary point k = (0, 0.5, 1)", "distance_to_the_next_conduction_band_of_its_spin_eV": 0.02, "distance_to_the_conduction_bottom_of_the_other_spin_eV": 0.51, "hole_mass_mₑ": 1.1, "hole_masses_by_direction_mₑ": {"in the ab plane": 2.9, "along c": 0.5}, "hole_density_of_states_mass_mₑ": 0.93, "effective_density_of_valence_states_at_300_K_per_cm3": 2.3e+19, "valence_top_at": "Γ", "distance_to_the_next_valence_band_of_its_spin_eV": 0.26, "distance_to_the_valence_top_of_the_other_spin_eV": 0.15}, "structure": {"cell": {"a": 4.087, "c": 20.923}, "sites": [["Cm", "3a", 0, 0, 0], ["Br", "3a", 0, 0, 0.2409], ["Br", "3a", 0, 0, 0.4258], ["F", "3a", 0, 0, 0.6666]], "relaxed_in": "r²SCAN+rVV10", "starting_structure": "a guess, made by putting other elements into another crystal's structure, with its cell estimated from like compounds, by learned potentials and a fit to DFT's volumes"}, "ground_state": {"method": "r²SCAN+rVV10", "program": "dft", "energy_above_hull_meV_per_atom": 0, "magnetic_order": "ferromagnetic", "kind_of_order_is_decided_in_this_method": false}, "notes_on_the_results": {"notes": ["Electrons, whose edge lies at the zone-boundary point k = (0, 0.5, 1): 57 mₑ in the ab plane and 260 along c, with a harmonic mean of 77. Their density-of-states mass, that of one band with both spins which would hold as many carriers as all their valleys do, is 33.7 mₑ. At the edge's own wavevector, the next band of its spin lies 0.09 eV higher. Among the states within 0.1 eV of the edge, that vertical distance falls to about 0.02 eV. The other spin's edge lies about 0.51 eV higher.", "HSE06 puts the conduction bottom at zone-boundary point k = (0, 0, 1.5), so the electrons' masses may differ from these.", "The remaining notes are on the crystal's structure and ground state.", "The crystal's relaxation began in space group Cm with 4 atoms in the primitive cell, and ended within 0.03 Å of the higher symmetry of space group R3m.", "The magnetic order is undecided, since the lowest states are too close to rank with confidence.", "The gap depends on the order: in r²SCAN+rVV10 and on the same k-points, another state, with opposed spins and no net moment, has a gap that is 0.14 eV wider."]}, "run_times": {"this_property": ["r²SCAN+rVV10 single point with band energies, 6 runs (4 atoms, 512 k-points, spin-polarised): from 23 s (bands at 320 k-points) to 66 s (bands at 1 k-point) on 16 vCPUs, summing to 5.2 min.", "BoltzTraP2, band interpolation and Boltzmann transport (4 atoms, 15 bands, 605 irreducible k-points): 25 s on 4 vCPUs (Intel Xeon).", "Together these used 85 vCPU-minutes."]}}